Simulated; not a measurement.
{"formula": "LaEuPd4P4", "space_group": "P4/mmm", "property": "plasma frequency and Fermi velocity", "method": {"name": "r²SCAN", "program": "The DFT code and BoltzTraP2 26.3.1", "known_error": "In our tests on 28 metals, its plasma frequencies missed the measured ones by 13% in the median and were mostly too high, most of all in the magnets Fe and FeSn, at 1.7 and 2.6 times the measured."}, "notes": ["BoltzTraP2 interpolated the bands from 5168 irreducible k-points. The sums over the Fermi surface are at 300 K, without spin–orbit coupling, averaged over magnetic domains. The plasma frequency is Drude's, unscreened. All electrons are taken to have one mean free path λ, which isn't calculated. Correlations that make electrons heavier are left out.", "These are the figures of the magnetic order that is given, and can change much with that order.", "The remaining notes are on the crystal's structure and ground state.", "r²SCAN puts Eu's filled 4f levels too high, which narrows the gap of a compound of divalent Eu or closes it, and its volume can be 5% too small.", "r²SCAN can choose the wrong magnetic order in a metal."], "caution": "The crystal's structure or ground state is in some doubt; see the notes after the results.", "structure": {"cell": {"a": 4.195, "c": 9.877}, "sites": [["La", "1a", 0, 0, 0], ["Eu", "1d", 0.5, 0.5, 0.5], ["Pd", "4i", 0, 0.5, 0.2528], ["P", "2g", 0, 0, 0.3882], ["P", "2h", 0.5, 0.5, 0.1143]], "relaxed_in": "r²SCAN", "starting_structure": "a guess, made by putting other elements into another crystal's structure, and relaxing or resizing it with learned potentials"}, "values": {"plasma_frequency_eV": 3.51, "rms_fermi_velocity_1e5_m_per_s": 4.3, "resistivity_times_mean_free_path_1e-16_ohm_m2": 18.1, "lowest_plasma_frequency_eV": 3.47, "highest_plasma_frequency_eV": 3.6, "resistivity_times_mean_free_path_along_best_axis_1e-16_ohm_m2": 17.1, "resistivity_times_mean_free_path_along_worst_axis_1e-16_ohm_m2": 18.6}, "ground_state": {"method": "r²SCAN", "program": "dft", "energy_above_hull_meV_per_atom": 11, "magnetic_order": "antiferromagnetic", "kind_of_order_is_decided_in_this_method": false}, "notes_on_the_results": {"notes": ["The plasma frequency is 3.47 eV in the ab plane and 3.60 along c, with a root mean square of 3.51. On their own k-mesh, these sums have 0.44 states per eV and atom at the Fermi level.", "The resistivity times λ is 18.6 × 10⁻¹⁶ Ω m² in the ab plane and 17.1 along c, with a harmonic mean of 18.1.", "The remaining notes are on the crystal's structure and ground state.", "The magnetic order is undecided, since the lowest states are too close to rank with confidence."]}, "run_times": {"this_property": ["r²SCAN single point with band energies, 29 runs (20 atoms, 288 k-points, spin-polarised): from 38 s (bands at 45 k-points) to 8.5 min (bands at 320 k-points) on 16 vCPUs, summing to 68 min.", "BoltzTraP2, band interpolation and Boltzmann transport, 5 runs (20 atoms, 24 bands): from 5 s (115 irreducible k-points) to 30 s (1,853 irreducible k-points) on 4 vCPUs (AMD EPYC), summing to 61 s.", "BoltzTraP2, band interpolation and Boltzmann transport (20 atoms, 24 bands, 5,168 irreducible k-points): 2.1 min on 32 vCPUs (AMD EPYC).", "Together these used 19 vCPU-hours."]}}